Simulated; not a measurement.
{"formula": "FrK5I6", "space_group": "C2/m", "property": "orbital make-up of the electronic states", "method": {"name": "r²SCAN+rVV10, with Löwdin's projections of the states", "program": "our DFT code", "known_error": "In our tests on 61 crystals, our DFT code and VASP agreed within 0.05 eV on a centre and 1 point on a share nine times in ten, but another choice of orbitals often changes a share by 10 to 60% of itself, and typically moves a centre by 0.1 eV, or by 0.3 for an early metal's d and 0.7 for a metal's p."}, "notes": ["Our DFT code projects the states on free atoms' orbitals, made orthogonal by Löwdin's method, and our own script averages over energy, so counts and shares are approximate.", "A shell's centre is the mean energy of the middle 80% of its filled states, over all its element's atoms, and its marks are the means around their 10% and 90% points. Its count includes its share of the bonds, so a formally empty shell has one too.", "Energies are from the valence-band top, and states are counted down to −17 eV. A shell may have gaps between its marks, so its centre is a mean and needn't be a level. Weight in a distant band can pull a mark far out, and the centre too.", "The shares of the highest filled and the lowest empty state are means over any states that are degenerate with them. Those within 0.3 eV can differ, since a flatter band nearby can outweigh that state.", "These states are calculated without spin–orbit coupling, which would split I 5p.", "The remaining notes are on the crystal's structure and ground state.", "Nearly all the compounds of Fr from which the hull is built are copies of like elements' compounds, so a missing competing phase is likelier than usual.", "The gap of a halide in r²SCAN+rVV10 is typically 25 to 35% too narrow, by our tests.", "With spin–orbit coupling a gap in r²SCAN+rVV10 is usually too narrow, so it needn't be nearer the real one than the gap without."], "caution": "Some of these results are doubtful; see the notes after them.", "values": {"filled_shells": {"K 3p": {"electrons_per_atom": 6.0, "centre_eV": -12.36, "lower_mark_eV": -12.4, "upper_mark_eV": -12.3}, "I 5p": {"electrons_per_atom": 5.7, "centre_eV": -0.56, "lower_mark_eV": -1.1, "upper_mark_eV": -0.2}}, "shares_within_0.3_eV_of_the_valence_band_top_percent": {"I 5p": 98, "the rest": 2}, "shares_within_0.3_eV_of_the_conduction_band_bottom_percent": {"I 5p": 3, "the rest": 97}, "shares_of_the_highest_filled_state_percent": {"I 5p": 98, "the rest": 2}, "shares_of_the_lowest_empty_state_percent": {"the rest": 100}}, "structure": {"cell": {"a": 8.779, "b": 15.186, "c": 8.76, "beta": 109.63}, "sites": [["Fr", "2a", 0, 0, 0], ["K", "2d", 0, 0.5, 0.5], ["K", "4g", 0, 0.3317, 0], ["K", "4h", 0, 0.1607, 0.5], ["I", "4i", 0.2664, 0, 0.7408], ["I", "8j", 0.2357, 0.3236, 0.7385]], "relaxed_in": "r²SCAN+rVV10", "starting_structure": "a guess, made by putting other elements into another crystal's structure, with its cell estimated from like compounds, by learned potentials and a fit to DFT's volumes"}, "ground_state": {"method": "r²SCAN+rVV10", "program": "our DFT code", "energy_above_hull_meV_per_atom": 23, "magnetic_order": "none"}, "notes_on_the_results": {"notes": ["The highest energy at which K 3p holds most of the states is −12.24 eV, and the next band begins 1.40 eV above that.", "The rest of the states lies in shells that aren't named, such as most elements' outer s, or in no orbital, as between the atoms. At the conduction-band bottom it is so large that the named shells are a poor description. Most metals' empty p shells aren't projected on, so their neighbours' counts and shares take in part of that weight."]}, "run_times": {"this_property": ["Our DFT code, r²SCAN+rVV10 single point with density of states (12 atoms, 48 k-points, 448-point k-mesh for the density of states): 98 s on 16 vCPUs (Intel Xeon)."]}}